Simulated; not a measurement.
{"film": "amorphous In–Ga–Zn oxide (In:Ga:Zn = 1:4:1)", "defect": "an oxygen vacancy", "series": "Oxygen vacancies in amorphous In–Ga–Zn oxide (In:Ga:Zn = 1:4:1), from site to site", "method": "Plane-wave PAW DFT in our DFT code, at the one k-point (¼, ¼, ¼) and at the film's own fixed lattice. r²SCAN found the structures, with the middle of a smooth cutoff at 330 eV in the searches and then at 540 eV. HSE06, DD-PBE0 and HISS are single points at those structures, at 510 eV. DD-PBE0 has 1/ε∞ = 0.294 of exact exchange, by the film's calculated ε∞, and HISS is a double range-separated hybrid. An even number of electrons was relaxed without spin, and then tested for a lower magnetic state in r²SCAN, but in the hybrids only at saddles with a narrow gap. \"HSE06, relaxed\" is no single point, but has each structure converged again in HSE06. At each charge DFT relaxed starting structures about the site, and for a full shell that stayed there a learned potential proposed more. The lowest form at the site was taken, which needn't be the lowest in the cell. Where hops were searched, it then settled, step by step, into any lower minimum that it reaches with its electrons kept, either over less than 0.2 eV or, if that minimum is no hop away, by a way no higher than its lowest hop. Values are for the settled form unless they say otherwise. A vacancy lies at that O site of the perfect film which is left over when all O are matched to those by the least movement, so it can move while trapped electrons stay on some of the same metals. An ionised one often settles at another site, and its main level then includes that move. Annealing, which wasn't done, would let an ionised one find lower sites and the glass close up further about it, and so raise its levels. A hop moves an O or H by over 1.5 Å to another site, or changes what an H is bonded to. It keeps any trapped electrons at every minimum and saddle on its way, and in r²SCAN has a barrier back of at least 0.15 eV. Its barrier is r²SCAN's highest saddle over the start, with no zero-point energy or correction for images. Where it has several, those within 0.1 eV of that one were tested too, and some lower ones, as where its prefactor is large. Its rate adds the waiting time over any of them that lengthens the wait by a quarter or more in some method. An untested one may still be the slowest. A rate is along that one way, and counts no time in any minimum but the start. A hop's end may fall further. A single hop may be undone, so these aren't the activation energies of diffusion. Climbing-image nudged elastic bands (NEBs) ran towards the likeliest neighbouring minima. A saddle was sought at each hump, and any that converged was relaxed down both sides, until saddles, or NEBs with no hump, joined the two ends, or a few rounds had run. The lowest hops found are given, with each sort of end in turn. Rates are from harmonic transition-state theory with quantum modes and no thermal expansion, times Skodje and Truhlar's tunnelling factor for a parabolic barrier. A prefactor is one saddle's rate divided by exp(−barrier/kT), so it includes the zero-point energy, which the barrier leaves out. Every method's rate has r²SCAN's prefactor, in which any other mode within 15 cm⁻¹ of zero counts as 15. The modes are the whole cell's, at the lower cutoff. Structures and charges are r²SCAN's. In, Ga and Zn count as bonded to O within 2.65, 2.35 and 2.5 Å, and to H within 2.45, 2.2 and 2.25. A bond to O is broken or made if it passes that by 0.15 Å on both sides. Coordinates are in Å from the O, the vacant site, the H or the middle of two H.", "film's_making": "The film is modelled by 8 cubic, periodic and stoichiometric cells of 174 atoms, with no surface and no hydrogen of their own. A learned potential cooled each from a melt, at 10 K/ps from 1,900 to 700 K, at no pressure. r²SCAN relaxed the cells to zero pressure, though a cube keeps a shear stress of about 1 GPa, and aged them: it put a vacancy (neutral, and +2) or a proton at each O, or a hydride beside each metal atom, relaxed, undid that and relaxed again, and kept any form that was over 0.04 eV lower with no O–O or metal–metal bond. A wider search can still find lower ones. A sputtered or ALD film isn't made so, and its structure may differ.", "known_errors": "At 34 sites r²SCAN's search was repeated with twice the effort and another seed. Of their 50 lowest barriers, 37 stayed within 0.05 eV. The rest moved by a median of 24%, and three several-fold, mostly as the defect began in another form. At the full cutoff and with opposite finite differences, 12 hops' r²SCAN prefactors moved by 0.08 of a decade (root mean square; 20%), but the harmonic approximation itself wasn't tested. Converged again in cells eight times as large, in r²SCAN at the lower cutoff, 61 barriers moved by 0.10 eV (root mean square; 12% of their mean), and most where the defect rearranges the film widely. Nine more had saddles whose filled level lay over r²SCAN's conduction edge or within 0.3 eV of it, and at least four of those ionised. Even with their electrons kept at the defect, the nine fell by 25% on average (17% in HSE06 at those structures), and two by over 75%. At the same structures, 31 r²SCAN barriers differed in VASP by 0.05 eV (root mean square; 6%). Against the RPA at the same structures, 36 barriers of defects with H were on average 12% lower in r²SCAN, and 7 to 8% in HSE06 and DD-PBE0, while HISS's scattered by 12%. For 24 of bare vacancies, the root mean square difference was 5% in HSE06 and DD-PBE0, 10% in r²SCAN and 14% in HISS. ", "lab_check": "We found no measured barrier or rate that is known to be this defect's, so these values are unchecked. Models of films' anneals and transistors' drift that were built on like calculations have missed their tests against measurements.", "cell": {"atoms": "In12 Ga48 Zn12 O102", "side_Å": 12.87, "film's_density_g/cm³": 5.53}, "site": "cell 4, site 108 (Ga2Zn), an O that was chosen at random, apart from its cell's others, but its defect then led to a lower form of the cell, in which it needn't be a typical one", "charges": [{"charge": "+2", "start": {"vacant_O_site_in_the_perfect_film": {"its_metals_(and_how_many_O_each_has)": "Ga at 1.81 Å (4 O), Ga at 1.87 Å (5 O), Zn at 2.03 Å (5 O)", "Bader_charge_e": -1.31, "electron's_potential_energy_over_the_mean_at_O_eV": 0.39}}, "search": "14 relaxations at neighbouring places, 28 NEBs and 36 saddles", "hops": [{"hop": "the vacancy moves", "saddles_on_the_way": 3, "at_the_highest": "a rearrangement on the way", "film's_change": {"furthest_move": "O by 1.82 Å", "move_over_0.5_Å": "9 O, 3 Ga and 1 Zn", "bonds_broken": "2 In–O, 3 Ga–O and 2 Zn–O", "bonds_made": "1 In–O, 6 Ga–O and 1 Zn–O"}, "saddle": {"its_unstable_mode_moves_most": "O", "moving_O's_metals": "Ga at 1.77 Å (4 O), Ga at 1.88 Å (5 O)", "atoms_within_3.5_Å_of_the_moving_O_xyz": "O 0.00 0.00 0.00; Ga 1.48 -0.30 0.91; Ga -1.61 -0.12 0.97; O -2.57 -0.14 -0.71; O 1.78 1.47 1.64; Ga 0.21 2.50 1.35; O -1.31 -1.75 1.87; O -1.38 1.69 1.93; O 1.13 -0.90 2.66; Ga 0.16 -2.70 -1.58; O -0.42 -1.39 -2.83; O -0.09 1.69 -2.74; O 3.08 -0.97 0.39; O 0.00 3.41 -0.23; Zn 0.70 0.04 -3.43", "imaginary_wavenumber_cm⁻¹": 89}, "end": {"metals_about_the_emptied_site": "InGa2"}, "end_over_the_start_eV": {"r²SCAN": 0.54, "HSE06": 0.55, "DD-PBE0": 0.58, "HISS": 0.68, "HSE06, relaxed": 0.54}, "barrier_eV": {"r²SCAN": 0.97, "HSE06": 1.05, "DD-PBE0": 1.09, "HISS": 1.21, "HSE06, relaxed": 1.05}, "barrier's_range_across_methods": {"eV": 0.24, "percent_of_their_mean": 23}, "zero-point_change_eV": -0.04, "other_saddles_that_slow_it": [{"over_r²SCAN's_highest_eV": {"r²SCAN": -0.03, "HSE06": -0.05, "DD-PBE0": -0.06, "HISS": -0.05}, "imaginary_wavenumber_cm⁻¹": 111, "zero-point_change_eV": -0.02, "prefactor_THz": {"100 °C": 0.84, "250 °C": 0.74, "400 °C": 0.71}}, {"over_r²SCAN's_highest_eV": {"r²SCAN": -0.06, "HSE06": -0.13, "DD-PBE0": -0.15, "HISS": -0.19}, "imaginary_wavenumber_cm⁻¹": 69, "zero-point_change_eV": -0.01, "prefactor_THz": {"100 °C": 0.74, "250 °C": 0.71, "400 °C": 0.7}}], "rates": {"100 °C": {"prefactor_THz": 24.0, "log10_of_the_rate_per_second": {"r²SCAN": -0.9, "HSE06": -1.7, "DD-PBE0": -2.1, "HISS": -3.8, "HSE06, relaxed": -1.7}, "range_in_decades": 2.9}, "250 °C": {"prefactor_THz": 21.0, "log10_of_the_rate_per_second": {"r²SCAN": 2.6, "HSE06": 2.1, "DD-PBE0": 1.9, "HISS": 0.6, "HSE06, relaxed": 2.1}, "range_in_decades": 2.0}, "400 °C": {"prefactor_THz": 20.0, "log10_of_the_rate_per_second": {"r²SCAN": 4.6, "HSE06": 4.2, "DD-PBE0": 4.0, "HISS": 3.1, "HSE06, relaxed": 4.2}, "range_in_decades": 1.5}}, "notes": ["Its rates count the other saddles given too, while the barrier and the prefactor beside them are those of r²SCAN's highest alone. A height over it is from single points at both saddles, as the search left them, with spin tested only at a narrow gap. Relaxed HSE06 takes HSE06's."]}, {"hop": "the vacancy moves", "saddles_on_the_way": 7, "at_the_highest": "a rearrangement on the way", "film's_change": {"furthest_move": "O by 1.82 Å", "move_over_0.5_Å": "20 O, 3 Zn, 12 Ga and 1 In", "bonds_broken": "2 In–O, 10 Ga–O and 6 Zn–O", "bonds_made": "2 In–O, 8 Ga–O and 3 Zn–O"}, "saddle": {"its_unstable_mode_moves_most": "O", "moving_O's_metals": "Ga at 1.77 Å (4 O), Ga at 1.88 Å (5 O)", "atoms_within_3.5_Å_of_the_moving_O_xyz": "O 0.00 0.00 0.00; Ga 1.51 -0.24 0.89; Ga -1.59 -0.08 1.00; O -2.59 -0.11 -0.67; O 1.81 1.50 1.67; O -1.31 -1.72 1.92; Ga 0.24 2.54 1.38; O -1.33 1.70 1.95; Zn 0.91 0.21 -2.86; O 1.15 -0.89 2.64; O -0.33 -1.30 -2.72; O 2.10 1.49 -1.75; Ga 0.19 -2.70 -1.55; O 3.10 -0.98 0.42; O -0.23 1.80 -2.84; O 0.05 3.49 -0.19", "imaginary_wavenumber_cm⁻¹": 77}, "end": {"metals_about_the_emptied_site": "Ga3"}, "end_over_the_start_eV": {"r²SCAN": -0.1, "HSE06": -0.02, "DD-PBE0": -0.01, "HISS": -0.09, "HSE06, relaxed": -0.03}, "barrier_eV": {"r²SCAN": 1.01, "HSE06": 1.1, "DD-PBE0": 1.13, "HISS": 1.24, "HSE06, relaxed": 1.11}, "barrier's_range_across_methods": {"eV": 0.23, "percent_of_their_mean": 20}, "zero-point_change_eV": -0.03, "other_saddles_that_slow_it": [{"over_r²SCAN's_highest_eV": {"r²SCAN": -0.08, "HSE06": -0.1, "DD-PBE0": -0.1, "HISS": -0.08}, "imaginary_wavenumber_cm⁻¹": 111, "zero-point_change_eV": -0.02, "prefactor_THz": {"100 °C": 0.84, "250 °C": 0.74, "400 °C": 0.71}}], "rates": {"100 °C": {"prefactor_THz": 5.4, "log10_of_the_rate_per_second": {"r²SCAN": -1.2, "HSE06": -2.3, "DD-PBE0": -2.7, "HISS": -4.2, "HSE06, relaxed": -2.3}, "range_in_decades": 3.0}, "250 °C": {"prefactor_THz": 5.0, "log10_of_the_rate_per_second": {"r²SCAN": 2.6, "HSE06": 1.8, "DD-PBE0": 1.6, "HISS": 0.4, "HSE06, relaxed": 1.8}, "range_in_decades": 2.2}, "400 °C": {"prefactor_THz": 4.8, "log10_of_the_rate_per_second": {"r²SCAN": 4.6, "HSE06": 4.1, "DD-PBE0": 3.9, "HISS": 3.0, "HSE06, relaxed": 4.1}, "range_in_decades": 1.7}}, "notes": ["Its rates count the other saddle given too, while the barrier and the prefactor beside them are those of r²SCAN's highest alone. A height over it is from single points at both saddles, as the search left them, with spin tested only at a narrow gap. Relaxed HSE06 takes HSE06's."]}, {"hop": "the vacancy moves", "saddles_on_the_way": 5, "film's_change": {"furthest_move": "O by 1.85 Å", "move_over_0.5_Å": "11 O, 4 Ga and 1 Zn", "bonds_broken": "1 In–O, 6 Ga–O and 1 Zn–O", "bonds_made": "6 Ga–O and 2 Zn–O"}, "saddle": {"its_unstable_mode_moves_most": "O", "moving_O's_metals": "Ga at 1.74 Å (4 O), Ga at 1.76 Å (4 O)", "atoms_within_3.5_Å_of_the_moving_O_xyz": "O 0.00 0.00 0.00; Ga -0.83 1.47 0.42; Ga 0.77 -1.58 -0.09; O -2.44 0.63 1.10; O 0.36 -2.18 -1.77; O 0.46 -2.22 1.71; O -0.98 2.50 -1.08; Ga -2.67 -1.16 0.37; O 1.32 0.52 -2.62; O -0.31 2.36 2.00; Ga 0.11 1.97 -2.63; O 2.54 -2.14 -0.11; O -1.96 -2.78 0.74", "imaginary_wavenumber_cm⁻¹": 132}, "end": {"metals_about_the_emptied_site": "Ga4"}, "end_over_the_start_eV": {"r²SCAN": 0.8, "HSE06": 0.69, "DD-PBE0": 0.63, "HISS": 0.56, "HSE06, relaxed": 0.69}, "barrier_eV": {"r²SCAN": 1.14, "HSE06": 1.0, "DD-PBE0": 0.94, "HISS": 0.83, "HSE06, relaxed": 1.0}, "barrier's_range_across_methods": {"eV": 0.3, "percent_of_their_mean": 31}, "zero-point_change_eV": 0.04, "other_saddles_that_slow_it": [{"over_r²SCAN's_highest_eV": {"r²SCAN": -0.12, "HSE06": 0.1, "DD-PBE0": 0.19, "HISS": 0.41}, "imaginary_wavenumber_cm⁻¹": 77, "zero-point_change_eV": -0.03, "prefactor_THz": {"100 °C": 5.4, "250 °C": 5.0, "400 °C": 4.8}}, {"over_r²SCAN's_highest_eV": {"r²SCAN": -0.17, "HSE06": 0.05, "DD-PBE0": 0.15, "HISS": 0.38}, "imaginary_wavenumber_cm⁻¹": 89, "zero-point_change_eV": -0.04, "prefactor_THz": {"100 °C": 24.0, "250 °C": 21.0, "400 °C": 20.0}}, {"over_r²SCAN's_highest_eV": {"r²SCAN": -0.2, "HSE06": 0.0, "DD-PBE0": 0.09, "HISS": 0.33}, "imaginary_wavenumber_cm⁻¹": 111, "zero-point_change_eV": -0.02, "prefactor_THz": {"100 °C": 0.84, "250 °C": 0.74, "400 °C": 0.71}}], "rates": {"100 °C": {"prefactor_THz": 1.6, "log10_of_the_rate_per_second": {"r²SCAN": -3.1, "HSE06": -2.3, "DD-PBE0": -2.7, "HISS": -4.2, "HSE06, relaxed": -2.3}, "range_in_decades": 1.9}, "250 °C": {"prefactor_THz": 2.2, "log10_of_the_rate_per_second": {"r²SCAN": 1.4, "HSE06": 1.8, "DD-PBE0": 1.5, "HISS": 0.4, "HSE06, relaxed": 1.8}, "range_in_decades": 1.4}, "400 °C": {"prefactor_THz": 2.5, "log10_of_the_rate_per_second": {"r²SCAN": 3.8, "HSE06": 4.0, "DD-PBE0": 3.8, "HISS": 2.9, "HSE06, relaxed": 4.0}, "range_in_decades": 1.1}}, "notes": ["Its rates count the other saddles given too, while the barrier and the prefactor beside them are those of r²SCAN's highest alone. A height over it is from single points at both saddles, as the search left them, with spin tested only at a narrow gap. Relaxed HSE06 takes HSE06's."]}]}, {"charge": "0", "start": {"vacant_O_site_in_the_perfect_film": {"its_metals_(and_how_many_O_each_has)": "Ga at 1.81 Å (4 O), Ga at 1.87 Å (5 O), Zn at 2.03 Å (5 O)", "Bader_charge_e": -1.31, "electron's_potential_energy_over_the_mean_at_O_eV": 0.39}, "trapped_electrons": {"of_the_highest_filled_level": "Ga with 3 O has 21% (and gains 0.66 e), Ga with 3 O has 17% (and gains 0.57 e)", "closest_of_those_metals": "Ga–Ga at 2.52 Å, against 3.40 in the perfect film"}}, "search": "15 relaxations at neighbouring places, 14 NEBs and 17 saddles", "ionising": "It can give electrons to the conduction band. In r²SCAN the lowest such way found has its top 1.40 eV over the start. That is only an upper bound, and has no rate, since the band lies well over its true edge at this k-point. That way is lower than any hop that was found at this charge, so in r²SCAN it would probably ionise first.", "hops": [{"hop": "the vacancy moves", "saddles_on_the_way": 2, "film's_change": {"furthest_move": "O by 1.98 Å", "move_over_0.5_Å": "5 O, 2 Zn and 2 Ga", "bonds_broken": "1 In–O and 2 Ga–O", "bonds_made": "7 Ga–O and 2 Zn–O"}, "saddle": {"its_unstable_mode_moves_most": "O", "moving_O's_metals": "Ga at 1.85 Å (4 O), Ga at 1.90 Å (4 O), Ga at 2.29 Å (4 O)", "atoms_within_3.5_Å_of_the_moving_O_xyz": "O 0.00 0.00 0.00; Ga 1.81 0.08 0.39; Ga -1.00 0.30 -1.58; Ga -0.41 -2.06 0.92; Ga 0.30 2.59 0.89; O -2.62 -0.27 -0.90; O 1.96 1.96 0.49; O -0.02 -0.81 -2.72; O -1.60 -1.26 2.22; O 2.80 -0.53 -1.06; O -2.45 1.15 1.78; O -0.07 1.96 2.64; Ga 1.78 -1.23 -2.50; Ga -1.11 0.47 3.10; O -1.26 -3.05 -0.45; O 2.83 -0.24 1.89", "imaginary_wavenumber_cm⁻¹": 239}, "end": {"trapped_electrons": {"of_the_highest_filled_level": "Ga with 3 O has 26% (and gains 0.77 e), Ga with 4 O has 15% (and gains 0.41 e)", "closest_of_those_metals": "Ga–Ga at 2.66 Å, against 3.34 in the perfect film"}, "metals_about_the_emptied_site": "Ga2"}, "end_over_the_start_eV": {"r²SCAN": 0.04, "HSE06": 0.21, "DD-PBE0": 0.29, "HISS": 0.57, "HSE06, relaxed": 0.22}, "barrier_eV": {"r²SCAN": 1.41, "HSE06": 1.86, "DD-PBE0": 2.16, "HISS": 2.75, "HSE06, relaxed": 1.87}, "barrier's_range_across_methods": {"eV": 1.34, "percent_of_their_mean": 67}, "zero-point_change_eV": -0.17, "rates": {"100 °C": {"prefactor_THz": 2400.0, "log10_of_the_rate_per_second": {"DD-PBE0": -13.9}}, "250 °C": {"prefactor_THz": 1100.0, "log10_of_the_rate_per_second": {"DD-PBE0": -5.8}}, "400 °C": {"prefactor_THz": 770.0, "log10_of_the_rate_per_second": {"DD-PBE0": -1.3}}}, "notes": ["At the saddle, in r²SCAN, HSE06, HISS and relaxed HSE06, the highest filled level lies over the conduction edge or within 0.3 eV of it, so in a larger cell the band may take its electrons.", "At the saddle, in HISS, two electrons are unpaired, though the structure was found without spin.", "At the saddle, the program warns of gap_may_close in HSE06, HISS and relaxed HSE06."]}]}], "note_on_the_runs": "A run of rough relaxations has up to four, with the time of all and the steps of the longest.", "run_times": ["rough r²SCAN relaxations of a search, in our DFT code, 8 runs (173 atoms): 455 to 1,128 s each on 4 vCPUs (AMD EPYC, Intel Xeon).", "rough r²SCAN bands, with their saddles and descents, in our DFT code, 37 runs (173 atoms): 343 to 8,118 s each on 4 vCPUs (AMD EPYC, Intel Xeon).", "rough r²SCAN bands, with their saddles and descents, in our DFT code, 5 runs (173 atoms): 26 to 79 s each on one H100.", "r²SCAN saddle search and single point, in our DFT code, 5 runs (173 atoms): 353 to 779 s each on 8 vCPUs (AMD EPYC, Intel Xeon).", "single points in HSE06, DD-PBE0, HISS, with the search for lower states, in our DFT code, 4 runs (173 atoms): 1,042 to 1,326 s each on 16 vCPUs (Intel Xeon 6975P-C).", "HSE06 saddle search and single point, in our DFT code, 4 runs (173 atoms): 623 to 1,218 s each on 16 vCPUs (AMD EPYC 9R45, Intel Xeon 6975P-C).", "r²SCAN relaxation and single point, in our DFT code, 4 runs (173 atoms): 147 to 685 s each on 8 vCPUs (AMD EPYC, Intel Xeon).", "HSE06 relaxation and single point, in our DFT code (173 atoms): 697 s on 16 vCPUs (Intel Xeon 6975P-C).", "the whole cell's rough r²SCAN force constants, by finite differences, in our DFT code, 8 runs (173 atoms): 180 to 247 s each on one H100.", "single points in HSE06, DD-PBE0, HISS, with the search for lower states, in our DFT code, 4 runs (173 atoms): 42 to 354 s each on one H100.", "HSE06 relaxation and single point, in our DFT code, 3 runs (173 atoms): 23 to 26 s each on one H100.", "single points in r²SCAN, HSE06, DD-PBE0, HISS, with the search for lower states, in our DFT code, 5 runs (173 atoms): 41 to 46 s each on one H100."]}